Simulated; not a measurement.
{"subject": "Diffusion of Mg in place of Ni, with one Ni vacancy, along the Σ3 (111)[1-10] symmetric tilt boundary of NiAl (CsCl type)", "series": ["Vacancies, alone or with a guest, diffusing along the Σ3 (111)[1-10] symmetric tilt boundary of NiAl (CsCl type), in which the moving element changes", "Diffusion of Mg in place of Ni, with one Ni vacancy, along grain boundaries of NiAl (CsCl type), in which the boundary changes"], "method": "Plane-wave PAW r²SCAN, at a cutoff of 480 eV, with no spin–orbit coupling, zero-point energy, tunnelling or entropy. The periodic cell has 128 sites and one defect, 8.1 Å from its images. Its size is fixed, as are the atoms at its second boundary, 13.6 Å away. The perfect crystal's cell has 128 sites, and meshes that are about as dense. A learned potential proposed the defect's forms and the hops between them, some of several atoms at once, within about 4.5 Å of the boundary. An optimiser of ours then relaxed on r²SCAN's forces the forms that might be lowest, and the forms and saddles of the lowest routes, aiming at 0.03 eV/Å, on 6 k-points and with a Gaussian smearing of 0.25 eV. Those runs had no spin. It passed by those of the host's hops that the potential, corrected by the case's DFT results, put about 0.3 eV or more under their route's top. Hops in which atoms pass from site to site in a ring round the cell, or that take an antisite about half its width from the rest of the defect, were left out. Each relaxed hop was traced from end to end, in steps that move no atom by more than about 1 Å, so a short one may have no points but its ends and its top. No frequencies were calculated. Each energy is a single point on 35 k-points, with a search for lower electronic states, extrapolated from a smearing of 0.15 eV. There the program solves a few k-points and interpolates to the rest, and the search's trials take a coarser mesh. The other methods are such single points on r²SCAN's deciding structures, on 35 k-points, scaled to their own volume of NiAl: PBEsol (360 eV, lengths × 0.9993) and RPBE (360 eV, lengths × 1.0186). Lengths, charges and moments are r²SCAN's. A route is a chain of hops that carries Mg on without end, at least partly along the named direction, and its migration barrier is its highest point over that defect's lowest form. A guest and its vacancy or extra atom travel together, within about half the cell's width, so routes on which they part are left out. Of the host's atoms only Ni was sent from site to site, so forms and routes with antisites weren't sought, though any that turned up count. They could raise or lower the barrier. Each migration barrier counts from the lowest state in its own cell, so where the boundary binds the mover it can have a higher one than the crystal and still carry more.", "known_errors": "In random cases without a gap, a second search, twice as hard and on another potential, changed the easiest direction's value by 0.03 eV on average (2% of the mean value), and by over 0.1 eV in 4 of 32, and the other direction's by 0.02 eV on average (1% of the mean value), and by over 0.1 eV in 3 of 32. In tests, mostly of metals' grain boundaries, a new search in a cell of about twice the area changed the easiest direction's value by 0.15 eV on average (8% of the mean value), and by over 0.1 eV in 7 of 12, and the other direction's by 0.13 eV on average (6% of the mean value), and by over 0.1 eV in 3 of 11. One ordered boundary or interface at 0 K isn't a real one, which is more disordered and has many routes. ", "lab_check": "Too few measurements could be compared to pass or fail our migration barriers in conducting compounds. The mean error of r²SCAN was 1.56 eV for 3 loosely measured activation energies of guests in films of TiN (205% of their size, with all of ours too high). Such measurements disagree widely, and a film may have open gaps between its grains.", "clean_boundary": {"method": "r²SCAN", "crystal": "CsCl type", "sigma": 3, "disorientation_deg": 60.0, "energy_J_m2": 0.834, "excess_volume_A": 0.34, "roomiest_hole_radius_A": 1.94, "roomiest_hole_radius_in_the_bulk_A": 1.6, "repeat_in_coincidence_cells": 1, "found_by": "A search of 665 trials on interatomic potentials, ranked by the learned PET-MAD, varied the grains' slide, the boundary's number of atoms and its repeat, at the crystal's composition. r²SCAN relaxed the lowest candidates, and this is the lowest of those that ended soundly, or the simplest that ties with it."}, "doubts": ["At the boundary a lone Ni vacancy's lowest route passes through antisites in r²SCAN. Those weren't sought systematically beside the guest, so the guest's barrier may be too high, and its values don't compare with that vacancy's.", "Some of these results are doubtful; see the notes after them."], "in_the_perfect_crystal": [{"defect": "Mg in place of Ni, with one Ni vacancy", "searched": {"PET-MAD": {"starts": 20, "forms": 4, "paths": 14}, "r²SCAN": {"forms": 3, "paths": 2}}, "forms": [{"form": "A", "Mg": {"neighbours_A": {"Al": [2.61, 2.61, 2.62, 2.62, 2.62, 2.62, 2.63, 2.63], "Ni": [2.82, 2.82, 2.83, 2.83, 2.84, 2.85]}, "next_atom_beyond_those_A": 4.03, "Voronoi_volume_A3": 13.1, "from_the_nearest_Ni_site_A": 0.02, "Bader_charge_e": 1.56}, "emptiest_Ni_site_before_it_was_emptied": {"neighbours_A": {"Al": [2.48, 2.48, 2.48, 2.48, 2.48, 2.48, 2.48, 2.48], "Ni": [2.86, 2.86, 2.86, 2.86, 2.86, 2.86]}, "next_atom_beyond_those_A": 4.05, "Voronoi_volume_A3": 11.7}, "nearest_atom_to_that_site_now_A": 2.34, "Mg_to_that_A": 4.03, "over_the_lowest_form_eV": {"r²SCAN": 0.0}}, {"form": "B", "Mg": {"neighbours_A": {"Al": [2.6, 2.6, 2.6, 2.62, 2.62, 2.63, 2.65, 2.68], "Ni": [2.8, 2.8, 2.8, 2.86, 2.86, 2.87]}, "next_atom_beyond_those_A": 4.02, "Voronoi_volume_A3": 13.1, "from_the_nearest_Ni_site_A": 0.06, "Bader_charge_e": 1.56}, "emptiest_Ni_site_before_it_was_emptied": {"neighbours_A": {"Al": [2.48, 2.48, 2.48, 2.48, 2.48, 2.48, 2.48, 2.48], "Ni": [2.86, 2.86, 2.86, 2.86, 2.86, 2.86]}, "next_atom_beyond_those_A": 4.05, "Voronoi_volume_A3": 11.7}, "nearest_atom_to_that_site_now_A": 2.22, "Mg_to_that_A": 4.9, "over_the_lowest_form_eV": {"r²SCAN": 0.05}}, {"form": "C", "Mg": {"neighbours_A": {"Al": [2.6, 2.6, 2.6, 2.6, 2.64, 2.64, 2.64, 2.64], "Ni": [2.78, 2.8, 2.8, 2.8, 2.8]}, "next_atom_beyond_those_A": 4.03, "Voronoi_volume_A3": 13.3, "from_the_nearest_Ni_site_A": 0.06, "Bader_charge_e": 1.54}, "emptiest_Ni_site_before_it_was_emptied": {"neighbours_A": {"Al": [2.48, 2.48, 2.48, 2.48, 2.48, 2.48, 2.48, 2.48], "Ni": [2.86, 2.86, 2.86, 2.86, 2.86, 2.86]}, "next_atom_beyond_those_A": 4.05, "Voronoi_volume_A3": 11.7}, "nearest_atom_to_that_site_now_A": 2.44, "Mg_to_that_A": 2.92, "over_the_lowest_form_eV": {"r²SCAN": 0.41}}], "main_hops": [{"hop": 1, "between_forms": ["C", "C"], "atoms_that_move_A": [["Mg", 2.98]], "Mg_at_the_top": {"neighbours_A": {"Al": [2.46, 2.46, 2.46, 2.46]}, "next_atom_beyond_those_A": 3.14, "Voronoi_volume_A3": 17.0}, "top_over_its_two_ends_eV": {"r²SCAN": [1.72, 1.72]}, "top_over_the_lowest_form_eV": {"r²SCAN": 2.13}}, {"hop": 2, "between_forms": ["A", "C"], "atoms_that_move_A": [["Ni", 2.96]], "Ni_at_the_top": {"neighbours_A": {"Al": [2.2, 2.2, 2.34, 2.34]}, "next_atom_beyond_those_A": 2.85, "Voronoi_volume_A3": 15.3}, "top_over_its_two_ends_eV": {"r²SCAN": [2.84, 2.43]}, "top_over_the_lowest_form_eV": {"r²SCAN": 2.84}}], "lowest_route_in_any_direction": {"hops_in_a_repeat": 5, "repeat_A": 2.86, "highest_hop": 2, "migration_barrier_eV": {"r²SCAN": 2.84, "PBEsol": 2.68, "RPBE": 2.42}}}], "at_the_boundary": [{"defect": "Mg in place of Ni, with one Ni vacancy", "searched": {"PET-MAD": {"starts": 52, "forms": 34, "paths": 77}, "r²SCAN": {"forms": 8, "paths": 5, "further_tops_looked_at": 4}}, "forms": [{"form": "A", "Mg": {"height_A": 0.11, "neighbours_A": {"Al": [2.76, 2.76, 2.76, 2.87, 2.87, 2.87, 2.95, 2.95, 2.95, 3.3, 3.52], "Ni": [3.34, 3.34, 3.34, 3.53, 3.53, 3.53]}, "next_atom_beyond_those_A": 4.19, "Voronoi_volume_A3": 17.8, "from_the_nearest_Ni_site_A": 1.07, "Bader_charge_e": 1.46}, "emptiest_Ni_site_before_it_was_emptied": {"height_A": 1.18, "neighbours_A": {"Al": [2.34, 2.41, 2.41, 2.41, 2.62, 2.62, 2.62], "Ni": [2.36, 2.72, 2.72, 2.72]}, "next_atom_beyond_those_A": 3.76, "Voronoi_volume_A3": 11.8}, "nearest_atom_to_that_site_now_A": 1.29, "Mg_to_that_A": 1.29, "over_the_lowest_form_eV": {"r²SCAN": 0.0}}, {"form": "B", "Mg": {"height_A": 4.11, "neighbours_A": {"Al": [2.59, 2.59, 2.59, 2.63, 2.65, 2.65, 2.71, 2.75], "Ni": [2.72, 2.78, 2.78, 2.94, 2.96, 2.96]}, "next_atom_beyond_those_A": 3.72, "Voronoi_volume_A3": 13.4, "from_the_nearest_Ni_site_A": 0.18}, "emptiest_Ni_site_before_it_was_emptied": {"height_A": 4.29, "neighbours_A": {"Al": [2.46, 2.46, 2.46, 2.48, 2.48, 2.48, 2.49, 2.53], "Ni": [2.88, 2.88, 2.88, 2.9, 2.9, 2.9]}, "next_atom_beyond_those_A": 3.89, "Voronoi_volume_A3": 11.8}, "nearest_atom_to_that_site_now_A": 2.25, "Mg_to_that_A": 4.05, "over_the_lowest_form_eV": {"r²SCAN": 0.24}}, {"form": "C", "Mg": {"height_A": 3.66, "neighbours_A": {"Ni": [2.47, 2.48, 2.56, 2.71, 2.71, 2.71], "Al": [2.69, 2.72, 2.82, 2.82, 2.88, 2.88]}, "next_atom_beyond_those_A": 3.83, "Voronoi_volume_A3": 15.2, "from_the_nearest_Ni_site_A": 2.32}, "antisites": ["Mg on Al, 2.5 Å from the empty site"], "atoms_between_sites": ["Al"], "element_of_the_empty_site": "Ni", "emptiest_Ni_site_before_it_was_emptied": {"height_A": 4.29, "neighbours_A": {"Al": [2.46, 2.46, 2.46, 2.48, 2.48, 2.48, 2.49, 2.53], "Ni": [2.88, 2.88, 2.88, 2.9, 2.9, 2.9]}, "next_atom_beyond_those_A": 3.89, "Voronoi_volume_A3": 11.8}, "nearest_atom_to_that_site_now_A": 2.36, "Mg_to_that_A": 2.36, "host_atoms_well_off_their_sites": 1, "over_the_lowest_form_eV": {"r²SCAN": 1.36}}], "main_hops": [{"hop": 1, "between_forms": ["B", "C"], "atoms_that_move_A": [["Al", 2.57], ["Mg", 2.31], ["Al", 1.72]], "Mg_at_the_top": {"height_A": 3.79, "neighbours_A": {"Ni": [2.49, 2.53, 2.66, 2.8], "Al": [2.54, 2.62, 2.63, 2.71, 2.93, 2.94, 3.07]}, "next_atom_beyond_those_A": 3.4, "Voronoi_volume_A3": 15.2, "Bader_charge_e": 1.55}, "top_over_its_two_ends_eV": {"r²SCAN": [2.36, 1.23]}, "top_over_the_lowest_form_eV": {"r²SCAN": 2.59}}, {"hop": 2, "between_forms": ["one that isn't listed", "B"], "atoms_that_move_A": [["Ni", 3.0]], "Ni_at_the_top": {"height_A": 2.86, "neighbours_A": {"Al": [2.27, 2.28, 2.28, 2.5, 2.56], "Ni": [2.61, 2.62, 2.89, 2.91]}, "next_atom_beyond_those_A": 3.27, "Voronoi_volume_A3": 14.1, "Bader_charge_e": -1.74}, "top_over_the_lowest_form_eV": {"r²SCAN": 2.59}}], "lowest_route_along_[1-10]": {"hops_in_a_repeat": 12, "repeat_A": {"[1-10]": 2.02, "[11-2]": 3.51}, "highest_hop": 2, "migration_barrier_eV": {"r²SCAN": 2.59, "PBEsol": 2.58, "RPBE": 2.32}}, "lowest_route_along_[11-2]": {"hops_in_a_repeat": 12, "repeat_A": {"[1-10]": 2.02, "[11-2]": 3.51}, "highest_hop": 2, "migration_barrier_eV": {"r²SCAN": 2.59, "PBEsol": 2.58, "RPBE": 2.32}}}], "result": {"in the perfect crystal": {"migration_barrier_eV": {"r²SCAN": 2.84, "PBEsol": 2.68, "RPBE": 2.42}}, "along [1-10]": {"migration_barrier_eV": {"r²SCAN": 2.59, "PBEsol": 2.58, "RPBE": 2.32}}, "along [11-2]": {"migration_barrier_eV": {"r²SCAN": 2.59, "PBEsol": 2.58, "RPBE": 2.32}}, "segregation_energy_eV_negative_if_bound": {"r²SCAN": -0.75, "PBEsol": -0.83, "RPBE": -0.76}, "easiest_top_over_the_lowest_state_in_the_perfect_crystal_eV": {"r²SCAN": 1.84, "PBEsol": 1.75, "RPBE": 1.55}, "easiest_direction_less_the_perfect_crystal_eV": {"r²SCAN": -0.25, "PBEsol": -0.11, "RPBE": -0.1}, "agreement": "The methods agree on the sign. In r²SCAN, PBEsol and RPBE the migration barrier is lower along the boundary. They span 0.15 eV, or 60% of the largest.", "with_the_segregation_energy_counted": {"about": "That difference plus the segregation energy is the change in the activation energy of the flux that this defect carries, while it's dilute and in equilibrium with the perfect crystal. A strongly bound one soon fills its sites, and then gains less. Another defect may carry more.", "easiest_direction_less_the_perfect_crystal_eV": {"r²SCAN": -1.0, "PBEsol": -0.93, "RPBE": -0.86}, "agreement": "The methods agree on the sign. In r²SCAN, PBEsol and RPBE that flux has a lower activation energy along the boundary. They span 0.14 eV, or 14% of the largest."}, "log10_rates": {"about": "The common logarithm of (kT/h) exp(−E/kT), per second, with that migration barrier as E. The prefactor is assumed, and entropies and correlation are left out, so it may be off by a few powers of ten. It's for a defect that is already there.", "at_100_C": {"easiest direction": {"r²SCAN": -22.1, "PBEsol": -22.0, "RPBE": -18.4, "spread": 3.7}, "perfect crystal": {"r²SCAN": -25.5, "PBEsol": -23.3, "RPBE": -19.8, "spread": 5.7}}, "at_400_C": {"easiest direction": {"r²SCAN": -6.2, "PBEsol": -6.2, "RPBE": -4.2, "spread": 2.0}, "perfect crystal": {"r²SCAN": -8.1, "PBEsol": -6.9, "RPBE": -5.0, "spread": 3.1}}}}, "structures": {"of": "Mg in place of Ni, with one Ni vacancy, at the boundary, relaxed in r²SCAN", "cell_A": [[8.0999, 0.0, 0.0], [4.05, 7.0148, 0.0], [0.0, 0.0, 27.1272]], "boundary_at_z_A": 13.56, "symbols": "Al Al Al Al Al Al Al Al Al Al Al Al Ni Ni Ni Ni Ni Ni Ni Ni Al Al Al Al Al Al Al Al Al Al Al Al Al Al Al Al Al Al Al Al Al Al Al Al Al Al Al Al Al Al Al Al Al Al Al Al Al Al Al Al Al Al Al Al Al Al Al Al Al Al Al Al Ni Ni Ni Ni Ni Ni Ni Ni Ni Ni Ni Ni Ni Ni Ni Ni Ni Ni Ni Ni Ni Ni Ni Ni Ni Ni Ni Ni Ni Ni Ni Ni Ni Ni Ni Ni Ni Ni Ni Ni Ni Ni Ni Ni Ni Ni Ni Ni Ni Ni Ni Ni Ni Ni Mg", "lowest_form_A": [[1.01, 0.58, 0.0], [3.04, 1.75, 1.76], [3.04, 1.75, 25.37], [3.04, 4.09, 0.0], [5.06, 5.26, 1.76], [5.06, 5.26, 25.37], [5.06, 0.58, 0.0], [7.09, 1.75, 1.76], [7.09, 1.75, 25.37], [7.09, 4.09, 0.0], [9.11, 5.26, 1.76], [9.11, 5.26, 25.37], [5.06, 2.92, 1.18], [5.06, 2.92, 25.95], [7.09, 6.43, 1.18], [7.09, 6.43, 25.95], [9.11, 2.92, 1.18], [9.11, 2.92, 25.95], [11.14, 6.43, 1.18], [11.14, 6.43, 25.95], [5.07, 2.92, 3.53], [1.02, 0.59, 5.12], [3.04, 1.76, 6.8], [5.07, 2.93, 8.47], [1.02, 0.59, 10.15], [3.06, 1.77, 11.82], [5.07, 2.93, 13.57], [3.03, 1.75, 15.27], [1.02, 0.59, 16.97], [5.07, 2.93, 18.66], [3.04, 1.76, 20.32], [1.02, 0.59, 22.0], [5.07, 2.92, 23.59], [7.09, 6.43, 3.52], [3.05, 4.09, 5.12], [5.07, 5.26, 6.8], [7.08, 6.44, 8.46], [3.04, 4.1, 10.03], [5.07, 5.25, 11.82], [7.46, 6.22, 13.57], [5.07, 5.28, 15.28], [3.04, 4.1, 17.11], [7.08, 6.44, 18.67], [5.07, 5.26, 20.32], [3.05, 4.09, 22.01], [7.09, 6.43, 23.6], [9.12, 2.92, 3.52], [5.07, 0.59, 5.12], [7.09, 1.76, 6.8], [9.12, 2.91, 8.46], [5.07, 0.58, 10.03], [7.08, 1.77, 11.82], [9.12, 3.35, 13.57], [7.11, 1.75, 15.27], [5.07, 0.58, 17.11], [9.12, 2.91, 18.67], [7.09, 1.76, 20.32], [5.07, 0.59, 22.01], [9.12, 2.92, 23.6], [11.14, 6.43, 3.52], [7.09, 4.09, 5.12], [9.12, 5.26, 6.73], [11.16, 6.44, 8.46], [7.1, 4.1, 10.03], [9.12, 5.27, 11.59], [10.78, 6.22, 13.57], [9.12, 5.27, 15.54], [7.1, 4.1, 17.11], [11.16, 6.44, 18.67], [9.12, 5.26, 20.39], [7.09, 4.09, 22.01], [11.14, 6.43, 23.6], [1.01, 0.58, 2.59], [3.04, 1.75, 4.3], [5.07, 2.93, 6.01], [1.02, 0.59, 7.61], [3.02, 1.74, 9.33], [5.07, 2.93, 10.99], [5.07, 2.93, 16.14], [3.02, 1.74, 17.78], [1.02, 0.59, 19.52], [5.07, 2.93, 21.12], [3.04, 1.75, 22.83], [1.01, 0.58, 24.54], [3.04, 4.09, 2.58], [5.07, 5.27, 4.3], [7.08, 6.44, 5.98], [3.03, 4.1, 7.59], [5.07, 5.29, 9.32], [7.06, 6.46, 11.03], [3.05, 4.1, 12.36], [3.05, 4.1, 14.78], [7.07, 6.45, 16.12], [5.07, 5.3, 17.78], [3.03, 4.1, 19.54], [7.08, 6.44, 21.15], [5.07, 5.27, 22.83], [3.04, 4.09, 24.54], [5.06, 0.59, 2.58], [7.09, 1.75, 4.3], [9.12, 2.92, 5.98], [5.07, 0.58, 7.59], [7.12, 1.74, 9.33], [9.12, 2.89, 11.03], [5.07, 0.59, 12.36], [5.07, 0.6, 14.78], [9.12, 2.9, 16.12], [7.12, 1.74, 17.78], [5.07, 0.58, 19.54], [9.12, 2.92, 21.15], [7.1, 1.75, 22.83], [5.06, 0.59, 24.54], [7.09, 4.09, 2.58], [9.12, 5.26, 4.28], [11.15, 6.44, 5.98], [7.1, 4.1, 7.59], [9.12, 5.27, 9.14], [11.18, 6.46, 11.03], [7.1, 4.1, 12.36], [7.1, 4.1, 14.78], [11.17, 6.45, 16.12], [9.12, 5.26, 17.99], [7.1, 4.1, 19.54], [11.15, 6.44, 21.15], [9.12, 5.26, 22.85], [7.09, 4.09, 24.54], [1.02, 0.59, 13.45]], "top_of_the_easiest_route_A": [[1.01, 0.58, 0.0], [3.04, 1.75, 1.76], [3.04, 1.75, 25.37], [3.04, 4.09, 0.0], [5.06, 5.26, 1.76], [5.06, 5.26, 25.37], [5.06, 0.58, 0.0], [7.09, 1.75, 1.76], [7.09, 1.75, 25.37], [7.09, 4.09, 0.0], [9.11, 5.26, 1.76], [9.11, 5.26, 25.37], [5.06, 2.92, 1.18], [5.06, 2.92, 25.95], [7.09, 6.43, 1.18], [7.09, 6.43, 25.95], [9.11, 2.92, 1.18], [9.11, 2.92, 25.95], [11.14, 6.43, 1.18], [11.14, 6.43, 25.95], [5.06, 2.92, 3.54], [1.0, 0.58, 5.1], [3.03, 1.76, 6.73], [5.14, 3.02, 8.56], [0.96, -0.18, 10.02], [3.05, 1.8, 12.27], [5.15, 2.92, 13.6], [3.04, 1.79, 15.37], [1.04, 0.61, 17.06], [5.08, 2.94, 18.7], [3.05, 1.77, 20.36], [1.02, 0.6, 22.02], [5.07, 2.93, 23.61], [7.09, 6.43, 3.52], [3.04, 4.08, 5.08], [5.05, 5.25, 6.78], [7.07, 6.29, 8.4], [2.94, 4.26, 9.98], [5.06, 5.51, 12.7], [7.31, 6.43, 13.69], [5.09, 5.28, 15.48], [3.06, 4.11, 17.1], [7.11, 6.45, 18.71], [5.08, 5.28, 20.38], [3.05, 4.1, 22.03], [7.09, 6.44, 23.61], [9.1, 2.92, 3.51], [5.05, 0.6, 5.13], [7.08, 1.73, 6.81], [9.06, 2.95, 8.36], [5.23, 0.48, 10.06], [6.97, 1.88, 11.75], [9.06, 3.03, 13.58], [7.14, 1.78, 15.38], [5.09, 0.6, 17.14], [9.14, 2.94, 18.69], [7.11, 1.77, 20.37], [5.08, 0.6, 22.04], [9.12, 2.93, 23.61], [11.13, 6.44, 3.51], [7.08, 4.09, 5.07], [9.1, 5.29, 6.69], [11.1, 6.4, 8.34], [7.22, 4.04, 9.99], [9.11, 5.25, 11.75], [10.97, 6.54, 13.66], [9.16, 5.28, 15.42], [7.12, 4.11, 17.12], [11.16, 6.45, 18.71], [9.13, 5.27, 20.38], [7.1, 4.1, 22.03], [11.15, 6.44, 23.61], [1.01, 0.58, 2.56], [3.02, 1.75, 4.26], [5.07, 2.93, 6.07], [1.05, 0.56, 7.62], [0.95, 0.8, 12.25], [1.06, 0.52, 14.62], [5.09, 2.93, 16.19], [3.05, 1.77, 17.88], [1.03, 0.6, 19.55], [5.08, 2.93, 21.16], [3.05, 1.76, 22.85], [1.01, 0.59, 24.55], [3.04, 4.09, 2.57], [5.06, 5.27, 4.26], [7.04, 6.44, 5.97], [2.99, 4.07, 7.52], [5.08, 4.43, 10.7], [7.11, 6.46, 11.08], [3.06, 4.15, 12.35], [3.11, 4.14, 14.72], [7.13, 6.47, 16.2], [5.08, 5.28, 17.92], [3.05, 4.11, 19.56], [7.1, 6.44, 21.17], [5.07, 5.27, 22.85], [3.04, 4.09, 24.55], [5.06, 0.59, 2.58], [7.09, 1.75, 4.3], [9.1, 2.91, 5.94], [5.01, 0.64, 7.66], [7.38, 1.55, 9.35], [9.16, 2.94, 10.96], [5.06, 0.58, 12.4], [5.08, 0.65, 14.81], [9.14, 2.94, 16.15], [7.12, 1.77, 17.89], [5.08, 0.6, 19.58], [9.13, 2.93, 21.16], [7.1, 1.76, 22.85], [5.06, 0.59, 24.55], [7.08, 4.09, 2.57], [9.12, 5.28, 4.26], [11.16, 6.43, 5.94], [7.12, 4.07, 7.48], [9.08, 5.25, 9.11], [11.14, 6.44, 11.19], [7.06, 4.18, 12.38], [7.1, 4.13, 14.77], [11.16, 6.47, 16.19], [9.14, 5.28, 17.92], [7.11, 4.11, 19.56], [11.15, 6.44, 21.17], [9.12, 5.27, 22.85], [7.09, 4.09, 24.55], [2.89, 1.64, 9.56]]}, "notes_on_the_results": {"doubts": ["For Mg in place of Ni, with one Ni vacancy, at the boundary: its route along [1-10] passes a form with an atom on another element's site, and such routes weren't sought systematically.", "For Mg in place of Ni, with one Ni vacancy, at the boundary: its route along [11-2] passes a form with an atom on another element's site, and such routes weren't sought systematically."]}, "run_times": ["search for forms and paths on the learned potential PET-MAD (127 atoms): 876 s on 16 vCPUs (AMD EPYC).", "r²SCAN relaxations of forms, paths and saddles in the DFT code, 8 runs (127 atoms): 13 to 69 s each on one H100.", "force constants on the learned potential PET-MAD, from which DFT's optimiser starts, 5 runs (127 atoms): 32 to 109 s each on 8 vCPUs (AMD EPYC, Intel Xeon).", "search for forms and paths on the learned potential PET-MAD, 9 runs (127 atoms): 3 to 447 s each on 8 vCPUs (AMD EPYC, Intel Xeon).", "r²SCAN single point, with a search for lower electronic states, in the DFT code, 10 runs (127 atoms): 32 to 41 s each on one H100.", "PBEsol stresses of the perfect crystal, for its lattice, in the DFT code (2 atoms): 5 s on 16 vCPUs (AMD EPYC).", "PBEsol single point, with a search for lower electronic states, in the DFT code, 6 runs (127 atoms): 18 to 32 s each on one H100.", "RPBE stresses of the perfect crystal, for its lattice, in the DFT code (2 atoms): 7 s on 16 vCPUs (AMD EPYC).", "RPBE single point, with a search for lower electronic states, in the DFT code, 7 runs (127 to 128 atoms): 18 to 34 s each on one H100.", "r²SCAN single point, with a search for lower electronic states, in the DFT code, 2 runs (128 atoms): 32 to 71 s each on one H200.", "PBEsol single point, with a search for lower electronic states, in the DFT code, 2 runs (128 atoms): 18 to 24 s each on one H200.", "RPBE single point, with a search for lower electronic states, in the DFT code (128 atoms): 21 s on one H200.", "r²SCAN relaxations of forms, paths and saddles in the DFT code, 5 runs (127 atoms): 171 to 523 s each on 8 vCPUs (AMD EPYC 9755, Intel Xeon 6975P-C)."]}